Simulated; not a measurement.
{"reaction": "MoCl5 + AlH(CH3)2 → MoHCl4 + Al(CH3)2Cl", "what": "Exchange of ligands in the gas: Cl on Mo changes places with H on the Al of AlH(CH3)2.", "about": "One reaction of two uncharged molecules in the gas. The first is a precursor for atomic layer or chemical vapour deposition, a fragment of one or the product of its earlier exchanges, and the other a co-reactant, etchant, by-product or radical that it may meet. Such reactions run where doses overlap, and are only analogues of those on a surface. The reaction was listed by rule, so the same pair may react faster in another way, and its molecules may never have been made. Each is taken as a monomer, though some, such as BH3 and many of Al's, dimerise. Formulas show which atoms are joined, and no multiple bonds.", "method": {"program": "PySCF 2.15.1, in Gaussian basis sets with density fitting. Elements beyond Kr have scalar-relativistic core potentials, and lighter ones no relativity.", "search": "The learned potential OrbMol-v2 searched each molecule's shapes, conformers and spins. It sought the path from random guesses with the bonds half made, and by drawing the free molecules together, and followed each saddle down on both sides. Isomers of one complex are taken to interconvert freely.", "structures": "The lowest few forms of each molecule and the lowest path's saddles were relaxed in ωB97X-D3(BJ), in def2-TZVP with def2-SVP on C and H. So were that path's intermediates, and the reactants' complex and the deepest one where the potential binds them by over 34 kJ/mol, in one whole spin. That functional also gave the harmonic vibrations (by finite differences), the dipoles, the Mayer bond orders and the Hirshfeld charges, whose free atoms are spherical, spin-restricted Hartree–Fock ones.", "energies": "Single points on those structures in def2-TZVPD, with no counterpoise correction. ωB97M-V is the main method, and each molecule has the spin that is lowest in it. Open shells are unrestricted, and so is a singlet saddle, pair's complex or molecule with a partly filled d shell, where ωB97X-D3(BJ) finds that lower. Those states were tested for stability only in that functional, from which the others start. The d⁰ molecules of Cr, Ru and Os were tested too, unless a doubt says otherwise, but are taken as open shells only where all four functionals prefer that by 8 kJ/mol or more, since exact exchange favours it. Other singlet molecules are restricted and untested. r²SCAN has no exact exchange, and usually puts barriers too low. Spin–orbit coupling is left out, but for the levels of free O, OH and halogen atoms, which are from separate first-order PBE0 runs in our DFT code.", "CCSD(T)": "On restricted Hartree–Fock orbitals with a frozen core, in def2-TZVPP, plus MP2's change on going to def2-QZVPP. It isn't extrapolated to a complete basis. Transition metals' outer s and p shells, and the d shells of Ga to Br and In to I, are correlated in these valence bases with no counterpoise correction, which overbinds their saddles and complexes (by up to 26 kJ/mol, or 39%, in a few tests in MP2).", "thermal_terms": "Ideal gases at 1 bar, of rigid rotors with unscaled harmonic vibrations, each in one conformer. The entropy of modes under about 100 cm⁻¹ is damped by Grimme's formula. All the methods share these terms.", "rates": "Transition-state theory from the free reactants over each saddle, with Eckart's tunnelling. That is in series with their meeting, as hard spheres 5 Å across, and with the products' parting, by detailed balance with such a meeting (or for a single product, with its falling apart at kT/h). They're forward rates, in the limit of high pressure, with any complex in a steady state. An error of 10 kJ/mol changes one eightfold at 300 °C. The shared entropies' error can be tenfold too, and isn't in the spread."}, "known_errors": ["Against measurements on small molecules, ωB97M-V missed three of our five marks. Its reaction enthalpies are off by 7 kJ/mol on average (8%) in 27 cases with no transition metal, which passed, and by 20 (24%) in 14 with one, which missed. Its 16 rates of abstraction are off threefold on average, which passed. Its 12 other rates are off twentyfold, and their changes between like cases by 106%, which missed. The worst are its only two of transition metals: Ti(NMe2)4 with NH3 is ten million times too slow, for no known reason, and Fe(CO)4 with H2, which changes spin, 20,000 times too fast. Its 20 activation energies are off by 7 kJ/mol (42%), which missed. In that order CCSD(T), which lacks that Ti case, is off by 6%, 16%, elevenfold, eightfold and 21%. Four more cases have no calculated rate. Nearly all the rates are of silanes and germanes, and none is of Mo, W, Ru, Rh or Ir, nor of an exchange between centres, a silylation, an addition to an oxo or a transfer of O.", "In 47 random cases with a rate, most of them small, a separate search from other random starts gave one over ten times higher in 1 (2%), by 300,000 times, and over ten times lower in 2.", "DFT refines only the potential's lowest saddle for a stage, unless that fails. "], "molecules": {"MoCl5": {"spin": "doublet", "reacting_bonds": ["Mo–Cl 2.28 Å, order 1.13"], "charges_e": ["Mo +0.65"], "dipole_D": 1.23, "symmetry_number": 2}, "AlH(CH3)2": {"spin": "singlet", "reacting_bonds": ["Al–H 1.59 Å, order 0.94"], "charges_e": ["Al +0.55"], "dipole_D": 0.75, "symmetry_number": 2}, "MoHCl4": {"spin": "doublet", "reacting_bonds": ["Mo–H 1.64 Å, order 0.92"], "charges_e": ["Mo +0.61"], "dipole_D": 0.03, "symmetry_number": 2}, "Al(CH3)2Cl": {"spin": "singlet", "reacting_bonds": ["Al–Cl 2.11 Å, order 1.14"], "charges_e": ["Al +0.58"], "dipole_D": 2.18, "symmetry_number": 2}}, "reaction_enthalpy_at_298_K_kJ_mol": {"ωB97M-V": -126.6, "PW6B95-D3(BJ)": -111.7, "PBE0-D3(BJ)": -114.8, "r²SCAN-D4": -105.9, "CCSD(T)": -117.2, "range": "20.7 kJ/mol, 18% of their mean size", "signs": "agree"}, "of_which_zero_point_kJ_mol": 5.0, "reaction_entropy_at_298_K_J_mol_K": 13.6, "ωB97M-V_reaction_free_energy_at_1_bar_kJ_mol": {"100 °C": -131.5, "200 °C": -132.5, "300 °C": -133.3, "400 °C": -134.0}, "paths": [{"whole_spin": "doublet", "tries": 64, "path": "The lowest found. A lower one may exist.", "stages": [{"no_barrier": "On the potential the free reactants can fall together into the products' complex with no barrier. ωB97X-D3(BJ) single points at 26 places on that approach, from +4 to -235 kJ/mol over those molecules in their lowest spins, show none over 4 kJ/mol, though one between two of them wouldn't show, and that functional and basis tend to bind more than ωB97M-V does."}], "lowest_complexes_found": [{"what": "the products' complex", "enthalpy_over_the_free_reactants_at_298_K_kJ_mol": {"ωB97M-V": -207.8, "PW6B95-D3(BJ)": -196.1, "PBE0-D3(BJ)": -196.2, "r²SCAN-D4": -181.6, "range": "26.2 kJ/mol, 13% of their mean size", "signs": "agree"}, "entropy_at_298_K_J_mol_K": -173.4, "parting": ["Mo–Cl 2.58 Å, order 0.57", "Al–H 2.98 Å, order 0.00"], "forming": ["Mo–H 1.65 Å, order 0.91", "Al–Cl 2.26 Å, order 0.66"], "other_bonds_between_the_two": ["Cl–Al 2.34 Å, order 0.52"], "charge_on_the_first_reactants_atoms_e": -0.01, "spin_on_them": 1.01}, {"what": "the reactants' complex", "enthalpy_over_the_free_reactants_at_298_K_kJ_mol": {"ωB97M-V": -37.7, "PW6B95-D3(BJ)": -46.8, "PBE0-D3(BJ)": -45.5, "r²SCAN-D4": -49.1, "range": "11.4 kJ/mol, 25% of their mean size", "signs": "agree"}, "entropy_at_298_K_J_mol_K": -172.6, "parting": ["Mo–Cl 2.37 Å, order 0.86", "Al–H 1.61 Å, order 0.91"], "forming": ["Mo–H 4.05 Å, order 0.02", "Al–Cl 2.49 Å, order 0.33"], "charge_on_the_first_reactants_atoms_e": 0.28, "spin_on_them": 1.0}]}], "rates": {"no_saddle": "The methods enter only by the reaction's free energy, so their agreement says nothing of the rate's error.", "°C": [100, 200, 300, 400], "log10_rate_constant_cm3_per_molecule_and_s": {"hard spheres": [-9.5, -9.4, -9.4, -9.4]}, "ωB97M-V_log10_chance_per_collision": [0.0, 0.0, 0.0, 0.0], "ωB97M-V_limited_at_300_°C_by": "the reactants' meeting, so this is only a ceiling, and the need to line up can make the real rate far lower"}, "run_times": ["search over shapes, conformers and spins, with the learned potential OrbMol-v2, 4 runs (6 to 10 atoms): 15 to 28 s each on 4 vCPUs (AMD EPYC, Intel Xeon).", "ωB97X-D3(BJ) relaxations and vibrations, and single points in four functionals, in PySCF, 2 runs (6 atoms): 811 to 1,621 s each on 16 vCPUs (AMD EPYC).", "ωB97X-D3(BJ) relaxations and vibrations, and single points in four functionals, in PySCF, 2 runs (10 atoms): 106 to 141 s each on 4 vCPUs (AMD EPYC).", "search for a reaction's path, with the learned potential OrbMol-v2 (16 atoms): 375 s on 16 vCPUs (AMD EPYC).", "ωB97X-D3(BJ) single points along a path, in PySCF (16 atoms): 3,617 s on 16 vCPUs (AMD EPYC).", "ωB97X-D3(BJ) relaxation of a complex, its vibrations, and single points in four functionals, in PySCF, 2 runs (16 atoms): 2,711 to 3,211 s each on 16 vCPUs (AMD EPYC).", "CCSD(T) in a triple-zeta basis, and MP2 in that and a quadruple-zeta one, in PySCF, 2 runs (6 atoms): 1,806 to 2,445 s each on 16 vCPUs (AMD EPYC).", "CCSD(T) in a triple-zeta basis, and MP2 in that and a quadruple-zeta one, in PySCF (10 atoms): 158 s on 4 vCPUs (AMD EPYC).", "CCSD(T) in a triple-zeta basis, and MP2 in that and a quadruple-zeta one, in PySCF (10 atoms): 167 s on 8 vCPUs (AMD EPYC)."]}